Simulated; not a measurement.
{"formula": "Ca3AlP3", "space_group": "Cmce", "property": "elastic stiffness", "method": {"name": "r²SCAN, from the stresses under strains of about 1% with the atoms relaxed, at 0 K", "program": "dft", "known_error": "In our tests of r²SCAN on semiconductors and insulators without moments, the bulk modulus was typically 6% from the measured one (167 crystals), and the shear modulus 4%, mostly too high (57)."}, "notes": ["The constants are the independent ones, in Voigt's notation, with x along a and y in the plane of a and b.", "The first three moduli are a polycrystal's, as Hill's means of Reuss's and Voigt's bounds, and they give the sound speeds and the Debye temperature. The hydrostatic bulk modulus is a single crystal's, in the limit of zero pressure. The minimum conductivity is Cahill's estimate of what vibrations alone would carry in the same solid fully disordered, at high temperature, and isn't the crystal's.", "An elastically stable crystal can still have unstable vibrations.", "The remaining notes are on the crystal's structure and ground state.", "The gap in r²SCAN is typically 20 to 30% too narrow, by our tests."], "caution": "The crystal's structure or ground state is in some doubt; see the notes after the results.", "structure": {"cell": {"a": 17.89, "b": 6.213, "c": 11.785}, "sites": [["Ca", "8f", 0, 0.1696, 0.1515], ["Ca", "16g", 0.1785, 0.1831, 0.8678], ["Al", "8d", 0.4142, 0, 0], ["P", "8f", 0, 0.2159, 0.3953], ["P", "16g", 0.1596, 0.2135, 0.6213]], "relaxed_in": "r²SCAN", "starting_structure": "a guess, made by putting other elements into another crystal's structure, and relaxing or resizing it with learned potentials"}, "values": {"bulk_modulus_GPa": 58.7, "shear_modulus_GPa": 30.3, "young_modulus_GPa": 77.6, "poisson_ratio": 0.28, "elastically_stable": true, "elastic_constants_GPa": {"C11": 98.8, "C12": 42.0, "C13": 32.6, "C22": 76.9, "C23": 49.1, "C33": 109, "C44": 38.1, "C55": 33.7, "C66": 31.9}, "density_g_per_cm3": 2.44, "hydrostatic_bulk_modulus_GPa": 58.4, "bulk_modulus_bounds_GPa": [58.4, 59.1], "shear_modulus_bounds_GPa": [29.1, 31.4], "universal_anisotropy_index": 0.41, "bulk_over_shear_modulus": 1.94, "young_moduli_along_x_y_z_GPa": [75.4, 46.4, 76.8], "linear_compressibilities_along_x_y_z_per_TPa": [5.66, 7.2, 4.26], "longitudinal_sound_speed_km_per_s": 6.38, "transverse_sound_speed_km_per_s": 3.53, "mean_sound_speed_km_per_s": 3.93, "debye_temperature_K": 409, "minimum_lattice_thermal_conductivity_W_per_m_K": 0.91}, "ground_state": {"method": "r²SCAN", "program": "dft", "energy_above_hull_meV_per_atom": 23, "magnetic_order": "none"}, "notes_on_the_results": {"notes": ["The remaining notes are on the crystal's structure and ground state.", "The crystal lies 23 meV per atom above another structure of this formula, one built by analogy with a form of Ca₃InP₃, in space group Pnma."]}, "run_times": {"this_property": ["r²SCAN relaxation in a fixed cell for the elastic constants, 7 runs (28 atoms, 45 k-points): from 15 s (3 steps) to 43 s (4 steps) on 16 vCPUs (Intel Xeon), summing to 3.8 min."]}}